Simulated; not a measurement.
{"property": "how strain changes a point defect's energies", "host": "4H-SiC", "formula": "SiC", "defect": "Cl on a site of C paired with a vacancy of Si", "symbol": "Cl_C–v_Si", "method": "Plane-wave PAW DFT, in a supercell of 400 sites with one k-point at Γ, Gaussian smearing of 0.01 eV and no symmetry, at 0 K and without vibrations, dispersion or spin–orbit coupling. Each charge starts from its own lowest site, structure and spin, which a search of many sites, rebonded shapes and random moves had found in r²SCAN and HSE06, without strain and with an older build. HSE06 relaxed the atoms to 0.005 eV/Å without strain, and to 0.01 at each strain of the series. DD-r²SCAN and r²SCAN each moved the atoms again, without strain. Each method has its own lattice and elastic constants, and its cutoff's middle is 390 eV in HSE06, 450 eV in DD-r²SCAN and 450 eV in r²SCAN. DD-r²SCAN is a dielectric-dependent global hybrid on r²SCAN, whose 15.1% of exact exchange is the inverse of r²SCAN's optical permittivity. G₀W₀ gives only the slope of the host's gap, on r²SCAN's orbitals and lattice and among 6×6×2 k-points. Each relaxed cell was searched for lower electronic states, with an open shell's net spin held. A strained one starts from the unstrained structure and magnetic order, so another form may come lower under strain. Dipoles come from the stress less the perfect supercell's, averaged over the defect's own symmetry. Charged formation energies have Kumagai and Oba's correction, with r²SCAN's static permittivity and its slope in the strain. Their dipoles take the band edge's own slope, in place of the program's estimated offset.", "known_error": "Against measurements, and as a share of their mean size, HSE06 missed the volumes of 12 dopants in Si, Ge, GaAs and diamond by 20% on average, the pressure shifts of 16 levels in Si, Ge, GaAs and InP by 19%, and the traceless dipoles of 6 defects in Si and diamond by 26%, with every clear sign right. Most of those levels' shifts are largely the band's own. No other host was checked, and so no oxide or nitride.", "definitions": "Strain and stress are positive in tension. The conventional cell's a lies along x and its b in the plane of x and y, and tensors are listed as xx, yy, zz, yz, xz and xy. The elastic dipole is minus the formation energy's slope in the strain, with the atoms' chemical potentials fixed. The relaxation volume is that energy's slope in the pressure, where 1 Å³ is 6.24 meV/GPa. It's the crystal's change of volume at a fixed number of sites. An atom's listed neighbours are only its nearest, and may leave out bonds that are over about a tenth longer. So these volumes and the series leave out the new site that a vacancy's atom may take elsewhere, which its formation volume and enthalpy would include. A charged defect's values depend on where its electrons go, and have the Fermi level tied to the valence band's top unless they name the conduction band. Where a strain splits either edge, dipoles and slopes take its mean, while the series takes the highest valence state and the lowest conduction one. Under biaxial strain the crystal is a film on the named plane with a free face, and under uniaxial stress a bar along the named direction with free sides, both by linear elasticity. Slopes are for the printed orientation under each equivalent plane or direction. The series takes at each sign the one that lowers the energy most, as if the defect could turn. Each charge is oriented and turned by itself, so the difference of two charges' printed slopes needn't be a level's. The values hold only for the printed form and its copies under the host's symmetry. Any form on an unlike site or along an unlike bond (basal instead of along c, or the reverse) wasn't strained, though it can lie close in energy and have slopes of the other sign.", "notes": ["At the charge +1: Another spin lay close in the search, so the spin is uncertain.", "By the search it can also take the charge +2, at which it wasn't strained."], "host_crystal": {"space_group": "P6_3mc", "a_b_c_Å": {"HSE06": [3.073, 3.073, 10.056], "DD-r²SCAN": [3.069, 3.069, 10.048], "r²SCAN": [3.078, 3.078, 10.077]}, "volume_per_atom_Å3": {"HSE06": 10.28, "DD-r²SCAN": 10.25, "r²SCAN": 10.33}, "bulk_modulus_GPa": {"HSE06": 233, "DD-r²SCAN": 235, "r²SCAN": 227}, "elastic_constants_in_HSE06_GPa": {"C11": 528, "C12": 115, "C13": 58, "C33": 577, "C44": 171, "C66": 207}, "band_gap_eV": {"HSE06": 3.15, "DD-r²SCAN": 3.51, "r²SCAN": 2.61}, "gap_under_pressure_meV_per_GPa": {"HSE06": 2.4, "DD-r²SCAN": 3.0, "r²SCAN": 2.2, "G₀W₀": 4.4}, "dipole_to_add_per_unit_charge_for_the_conduction_band_in_HSE06_eV": [-2.6, -2.6, 6.7, 0.0, 0.0, 0.0]}, "states": [{"charge": 1, "net_spin_μB": 2, "structure_in_HSE06": {"point_group_within_0.04_Å": "m", "in_words": "One Cl has 3 Si at 2.26 to 2.29 Å, and lies 0.21 Å from a site of C, which in the perfect crystal has 4 neighbours at a mean 1.88 Å. A site of Si, which in the perfect crystal has 4 neighbours at a mean 1.89 Å, is empty, with 1 Cl at 1.68 Å and 3 C at 2.03 to 2.04 Å from its middle. The host's other largest moves are Si by 0.36 Å. The largest moments, in μB, are 0.44 on C, 0.44 on C and 0.39 on C.", "nearest_atoms_Å": ["Cl -0.68 0.39 -0.30", "C 0.68 -0.39 2.33", "C 0.68 -2.32 -0.38", "C 2.35 0.57 -0.38", "Si -2.62 -0.54 0.40", "Si -0.85 2.53 0.40", "Si -0.85 0.49 -2.58"]}, "Bader_charges_and_volumes_in_HSE06": "Cl -0.87 e and 19.4 Å³; the perfect host's C -2.87 e and 16.3 Å³; the perfect host's Si +2.87 e and 4.3 Å³", "elastic_dipole_eV": {"HSE06": [11.4, 12.6, 8.5, 0.6, -1.1, 1.0], "DD-r²SCAN": [10.9, 12.9, 9.7, 0.6, -1.0, 1.7], "r²SCAN": [11.4, 12.8, 8.9, 0.8, -1.4, 1.2]}, "relaxation_volume_Å3": {"HSE06": 7.5, "DD-r²SCAN": 7.6, "r²SCAN": 7.8}, "relaxation_volume_with_the_Fermi_level_at_the_conduction_band_Å3": {"HSE06": 7.9, "DD-r²SCAN": 8.1, "r²SCAN": 8.1}, "slopes_of_the_formation_energy": {"meV_per_%_of_biaxial_strain": {"(0 0 1)": {"HSE06": -224, "DD-r²SCAN": -221, "r²SCAN": -226}}, "meV_per_%_of_strain_under_uniaxial_stress": {"[1 0 0], [0 1 0]": {"HSE06": -81, "DD-r²SCAN": -76, "r²SCAN": -82}, "[1 1 0]": {"HSE06": -103, "DD-r²SCAN": -112, "r²SCAN": -107}}}}, {"charge": 0, "net_spin_μB": 1, "structure_in_HSE06": {"point_group_within_0.04_Å": "1", "in_words": "One Cl has 3 Si at 2.25 to 2.28 Å, and lies 0.29 Å from a site of C, which in the perfect crystal has 4 neighbours at a mean 1.88 Å. A site of Si, which in the perfect crystal has 4 neighbours at a mean 1.88 Å, is empty, with 1 Cl at 1.59 Å and 3 C at 2.03 to 2.10 Å from its middle. The largest moments, in μB, are 0.53 on C.", "nearest_atoms_Å": ["Cl 0.65 0.38 -0.27", "C -0.64 -0.36 2.29", "C -0.64 -2.31 -0.44", "C -2.36 0.61 -0.44", "Si 0.87 2.53 0.38", "Si 0.86 0.49 -2.53", "Si 2.63 -0.53 0.38"]}, "Bader_charges_and_volumes_in_HSE06": "Cl -0.87 e and 19.3 Å³", "elastic_dipole_eV": {"HSE06": [8.5, 11.0, 13.9, 1.6, 2.0, -1.0], "DD-r²SCAN": [8.5, 11.4, 14.3, 1.7, 2.1, -1.2], "r²SCAN": [8.5, 10.5, 14.2, 1.8, 2.2, -0.9]}, "relaxation_volume_Å3": {"HSE06": 7.7, "DD-r²SCAN": 7.8, "r²SCAN": 7.8}, "slopes_of_the_formation_energy": {"meV_per_%_of_biaxial_strain": {"(0 0 1)": {"HSE06": -167, "DD-r²SCAN": -172, "r²SCAN": -165}}, "meV_per_%_of_strain_under_uniaxial_stress": {"[1 0 0]": {"HSE06": -52, "DD-r²SCAN": -51, "r²SCAN": -54}, "[1 1 0]": {"HSE06": -63, "DD-r²SCAN": -65, "r²SCAN": -63}, "[0 1 0]": {"HSE06": -84, "DD-r²SCAN": -90, "r²SCAN": -81}}}}, {"charge": -1, "net_spin_μB": 0, "structure_in_HSE06": {"point_group_within_0.1_Å": "m", "in_words": "One Cl has 3 Si at 2.26 to 2.29 Å, and lies 0.33 Å from a site of C, which in the perfect crystal has 4 neighbours at a mean 1.88 Å. A site of Si, which in the perfect crystal has 4 neighbours at a mean 1.88 Å, is empty, with 1 Cl at 1.55 Å and 3 C at 2.05 to 2.07 Å from its middle.", "nearest_atoms_Å": ["Cl 0.63 0.37 -0.26", "C -0.61 -0.35 2.31", "C -0.61 -2.32 -0.45", "C -2.31 0.63 -0.45", "Si 0.87 2.52 0.36", "Si 2.62 -0.51 0.36", "Si 0.86 0.50 -2.53"]}, "Bader_charges_and_volumes_in_HSE06": "Cl -0.88 e and 19.2 Å³", "elastic_dipole_eV": {"HSE06": [7.2, 11.2, 15.6, 1.2, 2.2, -3.4], "DD-r²SCAN": [7.3, 11.5, 16.1, 1.3, 2.3, -3.6], "r²SCAN": [6.9, 11.1, 15.7, 1.3, 2.2, -3.6]}, "relaxation_volume_Å3": {"HSE06": 7.8, "DD-r²SCAN": 7.9, "r²SCAN": 8.0}, "relaxation_volume_with_the_Fermi_level_at_the_conduction_band_Å3": {"HSE06": 7.4, "DD-r²SCAN": 7.5, "r²SCAN": 7.6}, "slopes_of_the_formation_energy": {"meV_per_%_of_biaxial_strain": {"(0 0 1)": {"HSE06": -152, "DD-r²SCAN": -159, "r²SCAN": -152}}, "meV_per_%_of_strain_under_uniaxial_stress": {"[1 0 0], [1 1 0]": {"HSE06": -36, "DD-r²SCAN": -38, "r²SCAN": -36}, "[0 1 0]": {"HSE06": -108, "DD-r²SCAN": -113, "r²SCAN": -110}}}}], "levels": [{"transition": "(+1/0)", "notes": ["These charges' lowest forms are different centres, on unlike sites, along unlike axes or with their parts exchanged. So this level and its shifts hold only if the defect can move from one to the other."], "above_the_valence_band_eV": {"HSE06": 1.53, "DD-r²SCAN": 1.69, "r²SCAN": 1.17}, "growth_of_its_distance_from_the_valence_band_meV_per_GPa": {"HSE06": 1, "DD-r²SCAN": 1, "r²SCAN": 0}, "growth_of_its_distance_from_the_conduction_band_meV_per_GPa": {"HSE06": 1, "DD-r²SCAN": 2, "r²SCAN": 2}}, {"transition": "(0/-1)", "above_the_valence_band_eV": {"HSE06": 1.94, "DD-r²SCAN": 2.13, "r²SCAN": 1.6}, "growth_of_its_distance_from_the_valence_band_meV_per_GPa": {"HSE06": 1, "DD-r²SCAN": 1, "r²SCAN": 1}, "growth_of_its_distance_from_the_conduction_band_meV_per_GPa": {"HSE06": 2, "DD-r²SCAN": 2, "r²SCAN": 2}}], "agreement_of_the_methods": "Each of the defect's volumes and slopes has 3 methods. Of the 15 that aren't close to zero, they agree on every sign, and their range is a median 4% of the largest size.", "series_in_HSE06": {"hydrostatic_pressure": {"volume_change_%": [-1.5, 0.0, 1.5], "pressure_GPa": [3.6, 0.0, -3.38], "band_gap_eV": [3.154, 3.146, 3.137], "charge_+1": {"change_in_formation_energy_meV": [158, 0, -168], "the_same_at_the_conduction_band_meV": [166, 0, -177], "mean_distance_from_Cl_to_its_3_nearest_Si_Å": [2.258, 2.269, 2.28], "mean_distance_from_an_empty_site_of_Si_to_its_neighbours_Å": [1.923, 1.948, 1.973]}, "charge_0": {"change_in_formation_energy_meV": [162, 0, -173], "mean_distance_from_Cl_to_its_3_nearest_Si_Å": [2.257, 2.268, 2.279], "mean_distance_from_an_empty_site_of_Si_to_its_neighbours_Å": [1.916, 1.942, 1.968]}, "charge_-1": {"change_in_formation_energy_meV": [163, 0, -176], "mean_distance_from_Cl_to_its_3_nearest_Si_Å": [2.256, 2.266, 2.277], "mean_distance_from_an_empty_site_of_Si_to_its_neighbours_Å": [1.911, 1.937, 1.964]}, "(+1/0)_between_different_centres_above_the_valence_band_eV": [1.534, 1.53, 1.525], "(0/-1)_above_the_valence_band_eV": [1.94, 1.938, 1.935]}, "biaxial_strain_on_(0 0 1)": {"strain_%": [-2.0, -1.0, 0.0, 1.0, 2.0], "stress_GPa": [-13.71, -6.58, 0.0, 6.06, 11.62], "volume_change_per_unit_strain": 1.8, "band_gap_eV": [2.986, 3.073, 3.146, 3.145, 3.042], "rise_of_the_valence_top_beyond_its_mean_slope_meV": [14, 3, 0, 62, 158], "charge_+1": {"change_in_formation_energy_meV": [404, 214, 0, -176, -345], "the_same_at_the_conduction_band_meV": [244, 141, 0, -177, -449], "mean_distance_from_Cl_to_its_3_nearest_Si_Å": [2.247, 2.257, 2.269, 2.28, 2.292], "mean_distance_from_an_empty_site_of_Si_to_its_neighbours_Å": [1.893, 1.92, 1.948, 1.977, 2.006]}, "charge_0": {"change_in_formation_energy_meV": [258, 148, 0, -185, -405], "mean_distance_from_Cl_to_its_3_nearest_Si_Å": [2.245, 2.257, 2.268, 2.279, 2.29], "mean_distance_from_an_empty_site_of_Si_to_its_neighbours_Å": [1.879, 1.91, 1.942, 1.975, 2.009]}, "charge_-1": {"change_in_formation_energy_meV": [216, 130, 0, -232, -534], "mean_distance_from_Cl_to_its_3_nearest_Si_Å": [2.244, 2.255, 2.266, 2.277, 2.289], "mean_distance_from_an_empty_site_of_Si_to_its_neighbours_Å": [1.873, 1.904, 1.937, 1.972, 2.006]}, "(+1/0)_between_different_centres_above_the_valence_band_eV": [1.384, 1.464, 1.53, 1.521, 1.47], "(0/-1)_above_the_valence_band_eV": [1.896, 1.92, 1.938, 1.891, 1.809]}, "uniaxial_stress_along_[1 0 0]_unless_another_is_named": {"strain_%": [-1.0, 0.0, 1.0], "stress_GPa": [-5.12, 0.0, 4.87], "volume_change_per_unit_strain": 0.71, "band_gap_eV": [3.04, 3.146, 3.068], "rise_of_the_valence_top_beyond_its_mean_slope_meV": [55, 0, 50], "charge_+1": {"direction": ["[1 0 0]", null, "[1 1 0]"], "change_in_formation_energy_meV": [130, 0, -64], "the_same_at_the_conduction_band_meV": [24, 0, -142], "mean_distance_from_Cl_to_its_3_nearest_Si_Å": [2.266, 2.269, 2.277], "mean_distance_from_an_empty_site_of_Si_to_its_neighbours_Å": [1.938, 1.948, 1.962]}, "charge_0": {"direction": ["[1 0 0]", null, "[0 1 0]"], "change_in_formation_energy_meV": [43, 0, -98], "mean_distance_from_Cl_to_its_3_nearest_Si_Å": [2.266, 2.268, 2.276], "mean_distance_from_an_empty_site_of_Si_to_its_neighbours_Å": [1.93, 1.942, 1.957]}, "charge_-1": {"direction": ["[1 0 0]", null, "[0 1 0]"], "change_in_formation_energy_meV": [-27, 0, -167], "mean_distance_from_Cl_to_its_3_nearest_Si_Å": [2.263, 2.266, 2.273], "mean_distance_from_an_empty_site_of_Si_to_its_neighbours_Å": [1.924, 1.937, 1.95]}, "(+1/0)_between_different_centres_above_the_valence_band_eV": [1.443, 1.53, 1.497], "(0/-1)_above_the_valence_band_eV": [1.868, 1.938, 1.868]}}, "run_times": ["HSE06 relaxation and search for lower states of the perfect supercell, in the DFT code (400 atoms): 36 s on one H200.", "HSE06 relaxation and search for lower states, in the DFT code, 3 runs (399 atoms): 38 to 43 s each on one H100.", "HSE06 relaxations and searches for lower states under strain of the perfect supercell, in the DFT code, 4 runs (400 atoms): 63 to 113 s each on one H200.", "HSE06 relaxations and searches for lower states under strain of the perfect supercell, in the DFT code (400 atoms): 61 s on one H100.", "HSE06 relaxations and searches for lower states under strain, in the DFT code, 3 runs (399 atoms): 206 to 250 s each on one H100.", "DD-r²SCAN relaxation and search for lower states of the perfect supercell, in the DFT code (400 atoms): 45 s on one H100.", "DD-r²SCAN relaxation and search for lower states, in the DFT code, 3 runs (399 atoms): 46 to 76 s each on one H100.", "r²SCAN relaxation and search for lower states of the perfect supercell, in the DFT code (400 atoms): 122 s on 16 vCPUs (AMD EPYC).", "r²SCAN relaxation and search for lower states, in the DFT code, 3 runs (399 atoms): 175 to 713 s each on 16 vCPUs (AMD EPYC 9755, Intel Xeon 6975P-C, Intel Xeon Platinum 8488C)."]}